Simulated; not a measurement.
{"formula": "GdSiO", "space_group": "R-3m", "property": "orbital make-up of the electronic states", "method": {"name": "r²SCAN, with Löwdin's projections of the states", "program": "our DFT code", "known_error": "In our tests on 61 crystals, our DFT code and VASP agreed within 0.05 eV on a centre and 1 point on a share nine times in ten, but another choice of orbitals often changes a share by 10 to 60% of itself, and typically moves a centre by 0.1 eV, or by 0.3 for an early metal's d and 0.7 for a metal's p."}, "notes": ["Our DFT code projects the states on free atoms' orbitals, made orthogonal by Löwdin's method, and our own script averages over energy, so counts and shares are approximate.", "A shell's centre is the mean energy of the middle 80% of its filled states, over all its element's atoms, and its marks are the means around their 10% and 90% points. Its count includes its share of the bonds, so a formally empty shell has one too.", "What a shell has below the lowest energy that is counted, as in the 2s bands of N, O and F, is left out, so its count can be short.", "r²SCAN puts Gd's filled 4f states about 3 eV too high, and its empty ones too low.", "Energies are from the valence-band top, and states are counted down to −12 eV. A shell may have gaps between its marks, so its centre is a mean and needn't be a level. Weight in a distant band can pull a mark far out, and the centre too.", "The shares of the highest filled and the lowest empty state are means over any states that are degenerate with them. Those within 0.3 eV can differ, since a flatter band nearby can outweigh that state.", "The rest of the states lies in shells that aren't named, such as most elements' outer s, or in no orbital, as between the atoms. Most metals' empty p shells aren't projected on, so their neighbours' counts and shares take in part of that weight.", "The d shell of Gd is wide enough to take in part of the neighbours' states, so its weight in the filled states can be too high.", "These states are calculated without spin–orbit coupling, which would split Gd 4f.", "The remaining notes are on the crystal's structure and ground state.", "r²SCAN can choose the wrong magnetic order, or give one to a crystal that really has none."], "structure": {"cell": {"a": 3.823, "c": 25.344}, "sites": [["Gd", "6c", 0, 0, 0.2244], ["Si", "6c", 0, 0, 0.3523], ["O", "6c", 0, 0, 0.1316]], "relaxed_in": "r²SCAN", "starting_structure": "a guess, made by putting other elements into another crystal's structure, and relaxing or resizing it with learned potentials"}, "values": {"filled_shells": {"Gd 5d": {"electrons_per_atom": 1.4, "centre_eV": -4.67, "lower_mark_eV": -6.8, "upper_mark_eV": -1.6}, "Gd 4f": {"electrons_per_atom": 7.1, "centre_eV": -5.15, "lower_mark_eV": -5.6, "upper_mark_eV": -4.6}, "Si 3p": {"electrons_per_atom": 2.9, "centre_eV": -3.32, "lower_mark_eV": -7.8, "upper_mark_eV": -1.1}, "O 2p": {"electrons_per_atom": 4.8, "centre_eV": -4.94, "lower_mark_eV": -5.9, "upper_mark_eV": -3.7}}, "shares_within_0.3_eV_of_the_valence_band_top_percent": {"Si 3p": 48, "Gd 5d": 12, "O 2p": 10, "Gd 4f": 9, "the rest": 20}, "shares_within_0.3_eV_of_the_conduction_band_bottom_percent": {"Gd 5d": 42, "Si 3p": 23, "Gd 4f": 15, "O 2p": 5, "the rest": 14}, "shares_of_the_highest_filled_state_percent": {"Si 3p": 44, "O 2p": 13, "Gd 5d": 12, "Gd 4f": 10, "the rest": 23}, "shares_of_the_lowest_empty_state_percent": {"Gd 5d": 27, "Si 3p": 26, "Gd 4f": 9, "O 2p": 5, "the rest": 33}}, "ground_state": {"method": "r²SCAN", "program": "our DFT code", "energy_above_hull_meV_per_atom": 0, "magnetic_order": "antiferromagnetic"}, "notes_on_the_results": {"notes": ["The remaining notes are on the crystal's structure and ground state.", "At its size, the gap in r²SCAN is typically 20 to 40% too narrow, by our tests, and can be under half the real one."]}, "run_times": {"this_property": ["Our DFT code, r²SCAN single point with density of states (12 atoms, 160 k-points, 945-point k-mesh for the density of states, spin-polarised): 31 s on 16 vCPUs (AMD EPYC)."]}}